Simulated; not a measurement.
{"formula": "Cm2BrCl5", "space_group": "Pm", "property": "orbital make-up of the electronic states", "method": {"name": "r²SCAN+rVV10, with Löwdin's projections of the states", "program": "our DFT code", "known_error": "In our tests on 61 crystals, our DFT code and VASP agreed within 0.05 eV on a centre and 1 point on a share nine times in ten, but another choice of orbitals often changes a share by 10 to 60% of itself, and typically moves a centre by 0.1 eV, or by 0.3 for an early metal's d and 0.7 for a metal's p."}, "notes": ["Our DFT code projects the states on free atoms' orbitals, made orthogonal by Löwdin's method, and our own script averages over energy, so counts and shares are approximate.", "A shell's centre is the mean energy of the middle 80% of its filled states, over all its element's atoms, and its marks are the means around their 10% and 90% points. Its count includes its share of the bonds, so a formally empty shell has one too.", "Energies are from the valence-band top, and states are counted down to −12 eV, or −17 for Cm 6d, Br 4p and Cl 3p. A shell may have gaps between its marks, so its centre is a mean and needn't be a level. Weight in a distant band can pull a mark far out, and the centre too.", "In reality the 5f states of Cm are much changed by spin–orbit coupling and by correlation, which are left out, so their figures are only a rough guide.", "The shares of the highest filled and the lowest empty state are means over any states that are degenerate with them. Those within 0.3 eV can differ, since a flatter band nearby can outweigh that state.", "The rest of the states lies in shells that aren't named, such as most elements' outer s, or in no orbital, as between the atoms. Most metals' empty p shells aren't projected on, so their neighbours' counts and shares take in part of that weight.", "The d shell of Cm is wide enough to take in part of the neighbours' states, so its weight in the filled states can be too high.", "These states are calculated without spin–orbit coupling, which would split Br 4p.", "The remaining notes are on the crystal's structure and ground state.", "Nearly all the compounds of Cm from which the hull is built are copies of like elements' compounds, so a missing competing phase is likelier than usual.", "The gap of a halide in r²SCAN+rVV10 is typically 25 to 35% too narrow, by our tests.", "With spin–orbit coupling a gap in r²SCAN+rVV10 is usually too narrow, so it needn't be nearer the real one than the gap without.", "r²SCAN+rVV10 can choose the wrong magnetic order, or give one to a crystal that really has none."], "values": {"filled_shells": {"Cm 6d": {"electrons_per_atom": 1.7, "centre_eV": null, "lower_mark_eV": null, "upper_mark_eV": -0.8}, "Cm 5f": {"electrons_per_atom": 7.1, "centre_eV": -1.61, "lower_mark_eV": -2.3, "upper_mark_eV": -0.9}, "Br 4p": {"electrons_per_atom": 5.3, "centre_eV": -1.14, "lower_mark_eV": -3.0, "upper_mark_eV": -0.1}, "Cl 3p": {"electrons_per_atom": 5.4, "centre_eV": -1.86, "lower_mark_eV": -3.4, "upper_mark_eV": -0.4}}, "shares_within_0.3_eV_of_the_valence_band_top_percent": {"Cl 3p": 53, "Br 4p": 36, "Cm 5f": 7, "Cm 6d": 3, "the rest": 1}, "shares_within_0.3_eV_of_the_conduction_band_bottom_percent": {"Cm 5f": 96, "Cl 3p": 1, "Cm 6d": 1, "the rest": 1}, "shares_of_the_highest_filled_state_percent": {"Cl 3p": 58, "Br 4p": 34, "Cm 5f": 5, "Cm 6d": 3, "the rest": 1}, "shares_of_the_lowest_empty_state_percent": {"Cm 5f": 95, "Cm 6d": 2, "Cl 3p": 1, "the rest": 2}}, "structure": {"cell": {"a": 7.325, "b": 4.205, "c": 7.47, "beta": 118.48}, "sites": [["Cm", "1a", 0, 0, 0], ["Cm", "1b", 0.3371, 0.5, 0.6679], ["Br", "1a", 0.3919, 0, 0.4121], ["Cl", "1a", 0.0597, 0, 0.6338], ["Cl", "1a", 0.5797, 0, 0.942], ["Cl", "1b", 0.2744, 0.5, 0.0191], ["Cl", "1b", 0.7642, 0.5, 0.7334], ["Cl", "1b", 0.9728, 0.5, 0.2488]], "relaxed_in": "r²SCAN+rVV10", "starting_structure": "a guess, made by putting other elements into another crystal's structure, with its cell estimated from like compounds, by learned potentials and a fit to DFT's volumes"}, "ground_state": {"method": "r²SCAN+rVV10", "program": "our DFT code", "energy_above_hull_meV_per_atom": 4, "magnetic_order": "antiferromagnetic"}, "notes_on_the_results": {"notes": ["Part of Cm 6d lies far down, among the s bands, which pull its lower mark down to −13.9 eV, and can pull its centre too, which comes out at −4.35 eV, so neither is given as a value."]}, "run_times": {"this_property": ["Our DFT code, r²SCAN+rVV10 single point with density of states (16 atoms, 4×4×4 k-mesh, 9×9×9 k-mesh for the density of states, spin-polarised): 9.4 min on 16 vCPUs (Intel Xeon)."]}}